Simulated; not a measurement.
{"material": "Pm-3m NiAl(111) on P-3c1 Mg₄Nb₂O₉(0001)", "family": "metals on semiconductors and insulators", "design": {"substrate": "Mg4Nb2O9", "film": "NiAl", "fit": 1}, "method": "One abrupt interface between two stoichiometric slabs in vacuum, at 0 K, with the film strained to the substrate. Indices are on the axes of each space group's standard setting. Each crystal was relaxed beforehand in r²SCAN+rVV10 in VASP. The learned potential PET-MAD ranked its faces and endings, and with D3 chose the arrangement, and but for magnetic metals and some other magnets set the film's thinning and inner displacements and each slab's far face, which DFT holds as they are. r²SCAN+rVV10 in our DFT code (PAW, 480 eV, dipole correction) relaxed up to 6 Å on each side of the interface, and the same atoms of each slab alone, for up to three pairs of endings. The values are those of the pair with the highest work of separation less the cost of its two cuts, which is the potential's less what the bare slabs gain in DFT. Band edges are those of the unstrained bulk crystals in HSE06, plus any spin–orbit shift from r²SCAN in VASP, lined up by the atoms' potentials in each slab's middle, and followed to the interface along any field there.", "check_against_measurements": {"summary": "The barriers were compared with published measurements on 249 pairs, whatever face was measured and with a pair's two barriers related by its measured gap, and were 0.45 eV off for electrons and 0.53 for holes (root mean square), with the largest misses on wide gaps. Their differences between two substrates under one metal beat predicting none, though for electrons only narrowly without the gaps of over 5 eV, but those between two metals on one substrate didn't: they were 0.44 eV off against 0.38, though 70% of those measured at 0.2 eV or more had the right sign. The works were compared with those of 62 pairs, mostly from liquid drops on ceramics or glass and then raised by 28% (the median by which the solid metals' calculated surface energies exceed their liquids' measured surface tensions), and were 0.76 J/m² too high on average, most of all on nitrides, SiC and diamond, and their differences were worse than predicting none (1.04 against 0.54 J/m²). The dipole is unchecked. Where two metals' barriers were calculated to differ by 0.65 eV or more, the measured difference was typically a third of that, so a ranking of metals is the calculation's, and may not hold in real contacts. The 25 electron barriers that were calculated at 0.6 eV or less, with 1.5 eV or more for holes, were 0.5 eV too low on average. About a fifth of the library was added after this comparison: most of its magnets, ordered alloys and semimetals, every crystal of over 24 atoms, and those with Pr, Nd or a noble gas. Eleven electron barriers with those metals, seven of them Cr's, were then 0.77 eV off, or 0.43 without Cr on BN, which was 2.2 eV too low. Three more were stopped unfinished.", "properties": {"electron barrier": {"bar": "missed, with an error in a change of substrate of 0.63 eV, against a bar of 0.40 and 1.31 for predicting no change", "least_change_taken_as_resolved": "0.65 eV"}, "hole barrier": {"bar": "missed, with an error in a change of substrate of 0.80 eV, against a bar of 0.40 and 1.71 for predicting no change", "least_change_taken_as_resolved": "0.8 eV"}}, "failed": {"a barrier's change between two metals on one substrate": "an error of 0.44 eV, against a bar of 0.40 and 0.38 for predicting no change", "work of separation": "an error in a change of 1.04 J/m², against a bar of 0.45 and 0.54 for predicting no change"}}, "known_limit": "Against measurements of liquid metals on crystals with a gap, this method's works of separation did worse than predicting no change. They are those of ideal, clean faces, and can be many times the measured ones, above all on diamond, SiC and nitrides.", "warnings": ["Only those faces of Mg₄Nb₂O₉ that have small cells were tried, so it may have one of lower energy.", "Nothing tests how far the two crystals would react in time, or whether this interface could be grown. Other faces, endings or oxygen contents can give very different values."], "substrate": {"formula": "Mg4Nb2O9", "space_group": "P-3c1", "lattice_lengths_A": [5.138, 5.138, 13.939], "face": "(0001)", "cells_in_the_ending": 1, "outer_planes_before_relaxing": "Mg, O₃ at 0.9 Å, Nb at 1.7 Å, Mg at 2.4 Å", "on_the_relaxed_bare_face": "each element's outermost atom lies at a depth of 0.0 Å for Mg, 0.3 Å for O and 1.1 Å for Nb", "hse06_gap_eV": 5.25, "r2scan_rvv10_gap_without_spin_orbit_coupling_eV": 4.14, "spin_orbit_coupling_included": true, "bare_ionisation_energy_eV": 6.45, "bare_electron_affinity_eV": 1.21}, "film": {"formula": "NiAl", "space_group": "Pm-3m", "lattice_lengths_A": [2.857, 2.857, 2.857], "face": "(111)", "cells_in_the_ending": 1, "outer_planes_before_relaxing": "Al, Ni at 0.8 Å, Al at 1.6 Å, Ni at 2.5 Å", "on_the_relaxed_bare_face": "each element's outermost atom lies at a depth of 0.0 Å for Al and 0.9 Å for Ni", "note": "The lattice lengths are the unstrained crystal's, and the bare levels the strained film's.", "bare_work_function_eV": 4.21}, "fit": "7 cells of NiAl(111) on 4 of Mg₄Nb₂O₉(0001), with [12-3] along [11-20], in 91.4 Å² and 278 atoms; the film is strained by −3.9% and −3.9% in the plane and +2.0% along its normal", "values": {"electron_barrier_eV": 0.48, "hole_barrier_eV": 4.76, "work_of_separation_J_per_m2": 1.0, "shortest_distance_across_A": 1.95, "interface_dipole_eV": 2.52}, "standard_errors": {}, "definitions": {"electron_barrier_eV": "The substrate's conduction edge less the Fermi level.", "hole_barrier_eV": "The Fermi level less the substrate's valence edge.", "work_of_separation_J_per_m2": "The energy to part the interface into two relaxed slabs, with the film still strained.", "shortest_distance_across_A": "The shortest distance between an atom of the substrate and one of the film.", "interface_dipole_eV": "How far joining raises the film's levels against the substrate's, from where a common vacuum level puts them."}, "search": ["the learned potential PET-MAD, with D3's dispersion, relaxed 64 placings of 2 pairs of endings, and has a work of separation of 1.27 J/m² for this one", "Mg₄Nb₂O₉ ends, before relaxing and in one cell of its face, in Mg, O₃ at 0.9 Å, Nb at 1.7 Å, Mg at 2.4 Å", "NiAl ends, before relaxing and in one cell of its face, in Al, Ni at 0.8 Å, Al at 1.6 Å, Ni at 2.5 Å"], "other_endings": ["in the same DFT with NiAl ending in Ni, Al at 0.8 Å, Ni at 1.6 Å, Al at 2.5 Å, which ranks 0.04 J/m² behind: electron barrier 1.67 eV, hole barrier 3.58 eV, dipole +1.55 eV and work of separation 0.95 J/m², with a bare work function of 4.43 eV for NiAl and Ni–O nearest across (its joined cell's furthest atom, of Mg, moved 0.63 Å)"], "bonding": "shortest distance across 1.95 Å (Al–O, the film's atom first); contacts within 1.17 times their covalent radii and 0.7 Å of both atoms' shortest: Al–O 6.6 per nm² at 1.95–2.09 Å, Ni–Mg 3.3 per nm² at 2.58 Å, Al–Mg 6.6 per nm² at 2.61–3.04 Å", "structure": {"cell_A": [[10.276, 0.0, 0.0], [-5.138, 8.899, 0.0], [0.0, 0.0, 46.08]], "symbols": "Mg O O O Nb Mg O O O Mg Nb O O O Mg Mg O O O Nb Mg O O O Mg Nb O O O Mg Mg O O O Nb Mg O O O Mg Nb O O O Mg Mg O O O Nb Mg O O O Mg Nb O O O Mg Mg O O O Nb Mg O O O Mg Nb O O O Mg Mg O O O Nb Mg O O O Mg Nb O O O Mg Mg O O O Nb Mg O O O Mg Nb O O O Mg Mg O O O Nb Mg O O O Mg Nb O O O Mg Mg O O O Nb Mg O O O Mg Nb O O O Mg Mg O O O Nb Mg O O O Mg Nb O O O Mg Mg O O O Nb Mg O O O Mg Nb O O O Mg Mg O O O Nb Mg O O O Mg Nb O O O Mg Ni Al Ni Al Ni Al Ni Al Ni Al Ni Al Ni Al Ni Al Ni Al Ni Al Ni Al Ni Al Ni Al Ni Al Ni Al Ni Al Ni Al Ni Al Ni Al Ni Al Ni Al Ni Al Ni Al Ni Al Ni Al Ni Al Ni Al Ni Al Ni Al Ni Al Ni Al Ni Al Ni Al Ni Al Ni Al Ni Al Ni Al Ni Al Ni Al Ni Al Ni Al Ni Al Ni Al Ni Al Ni Al Ni Al Ni Al Ni Al Ni Al", "substrate_atoms": 180, "positions_from_the_learned_potential_A": [[-0.0, 2.96, 7.11], [4.18, 1.39, 7.45], [1.68, 0.13, 7.46], [1.84, 2.92, 7.46], [5.14, 8.9, 8.27], [2.57, 1.48, 8.84], [-1.81, 3.15, 9.77], [0.74, 1.3, 9.77], [-1.51, 8.89, 9.77], [-0.0, 2.97, 10.64], [5.14, 8.9, 11.28], [1.6, 3.03, 12.09], [-0.85, 4.32, 12.09], [-0.75, 1.55, 12.09], [2.57, 1.48, 13.04], [-0.0, 2.97, 13.5], [0.97, 1.42, 14.44], [3.42, 0.13, 14.44], [3.32, 2.9, 14.44], [0.0, 0.0, 15.24], [2.57, 1.48, 15.94], [-0.75, 1.29, 16.75], [1.82, 3.16, 16.75], [1.49, 0.0, 16.75], [-0.0, 2.97, 17.57], [0.0, 0.0, 18.26], [-1.6, 3.03, 19.06], [0.85, 4.32, 19.06], [0.75, 1.55, 19.06], [2.57, 1.48, 20.01], [-0.0, 2.97, 20.47], [4.17, 1.42, 21.41], [1.72, 0.13, 21.41], [1.82, 2.9, 21.41], [0.02, 0.01, 22.21], [2.57, 1.48, 22.95], [8.47, 3.11, 23.64], [0.71, 1.25, 23.7], [-1.44, 8.89, 23.7], [0.01, 2.91, 24.55], [-5.06, 8.77, 25.27], [1.63, 2.91, 25.81], [-0.96, 4.1, 25.93], [-0.49, 1.41, 26.3], [2.57, 1.49, 26.81], [-2.57, 7.41, 7.11], [1.61, 5.84, 7.45], [-0.89, 4.58, 7.46], [-0.73, 7.37, 7.46], [7.71, 4.45, 8.27], [-0.0, 5.93, 8.84], [-4.38, 7.6, 9.77], [-1.83, 5.75, 9.77], [1.06, 4.44, 9.77], [-2.57, 7.42, 10.64], [7.71, 4.45, 11.28], [-0.97, 7.48, 12.09], [-3.42, 8.77, 12.09], [-3.32, 6.0, 12.09], [-0.0, 5.93, 13.04], [-2.57, 7.42, 13.5], [-1.6, 5.87, 14.44], [0.85, 4.58, 14.44], [0.75, 7.35, 14.44], [-2.57, 4.45, 15.24], [-0.0, 5.93, 15.94], [6.96, 5.74, 16.75], [-0.75, 7.61, 16.75], [-1.08, 4.45, 16.75], [-2.57, 7.42, 17.57], [-2.57, 4.45, 18.26], [-4.17, 7.48, 19.06], [-1.72, 8.77, 19.06], [-1.82, 6.0, 19.06], [-0.0, 5.93, 20.01], [-2.57, 7.42, 20.47], [1.6, 5.87, 21.41], [-0.85, 4.58, 21.41], [-0.75, 7.35, 21.41], [7.71, 4.45, 22.11], [0.04, 5.98, 22.87], [5.87, 7.55, 23.73], [-1.79, 5.78, 23.64], [1.04, 4.49, 23.73], [-2.53, 7.45, 24.55], [-2.57, 4.45, 25.01], [-0.97, 7.78, 26.31], [-3.33, 8.85, 25.81], [-3.06, 6.01, 25.93], [-0.6, 5.89, 26.63], [5.14, 2.96, 7.11], [9.32, 1.39, 7.45], [6.82, 0.13, 7.46], [6.98, 2.92, 7.46], [-0.0, 8.9, 8.27], [7.71, 1.48, 8.84], [3.32, 3.15, 9.77], [5.88, 1.3, 9.77], [3.63, 8.89, 9.77], [5.14, 2.97, 10.64], [0.0, 8.9, 11.28], [6.74, 3.03, 12.09], [4.28, 4.32, 12.09], [4.39, 1.55, 12.09], [7.71, 1.48, 13.04], [5.14, 2.97, 13.5], [6.11, 1.42, 14.44], [8.56, 0.13, 14.44], [8.45, 2.9, 14.44], [5.14, 0.0, 15.24], [7.71, 1.48, 15.94], [4.39, 1.29, 16.75], [6.96, 3.16, 16.75], [6.63, 0.0, 16.75], [5.14, 2.97, 17.57], [5.14, 0.0, 18.26], [3.54, 3.03, 19.06], [5.99, 4.32, 19.06], [5.88, 1.55, 19.06], [7.71, 1.48, 20.01], [5.14, 2.97, 20.47], [9.31, 1.42, 21.41], [6.85, 0.13, 21.41], [6.96, 2.9, 21.41], [5.12, 0.01, 22.21], [7.73, 1.43, 22.87], [3.3, 3.21, 23.7], [5.93, 1.31, 23.73], [3.64, 8.89, 23.9], [5.08, 2.99, 24.55], [5.21, 0.13, 25.27], [6.6, 3.24, 25.93], [4.04, 4.17, 26.3], [4.27, 1.59, 25.81], [7.96, 2.02, 26.63], [2.57, 7.41, 7.11], [6.75, 5.84, 7.45], [4.25, 4.58, 7.46], [4.41, 7.37, 7.46], [2.57, 4.45, 8.27], [5.14, 5.93, 8.84], [0.76, 7.6, 9.77], [3.31, 5.75, 9.77], [6.2, 4.44, 9.77], [2.57, 7.42, 10.64], [2.57, 4.45, 11.28], [4.17, 7.48, 12.09], [1.72, 8.77, 12.09], [1.82, 6.0, 12.09], [5.14, 5.93, 13.04], [2.57, 7.42, 13.5], [3.54, 5.87, 14.44], [5.99, 4.58, 14.44], [5.88, 7.35, 14.44], [2.57, 4.45, 15.24], [5.14, 5.93, 15.94], [1.82, 5.74, 16.75], [4.39, 7.61, 16.75], [4.06, 4.45, 16.75], [2.57, 7.42, 17.57], [2.57, 4.45, 18.26], [0.97, 7.48, 19.06], [3.42, 8.77, 19.06], [3.32, 6.0, 19.06], [5.14, 5.93, 20.01], [2.57, 7.42, 20.47], [6.74, 5.87, 21.41], [4.28, 4.58, 21.41], [4.39, 7.35, 21.41], [2.57, 4.42, 22.21], [5.08, 5.94, 22.87], [0.76, 7.61, 23.9], [3.31, 5.76, 23.91], [6.17, 4.46, 23.64], [2.57, 7.42, 24.77], [2.42, 4.45, 25.27], [4.47, 7.29, 26.35], [6.87, 0.22, 26.34], [1.5, 5.84, 26.35], [5.48, 5.44, 26.63], [4.78, 1.06, 38.97], [4.04, 3.18, 38.4], [6.24, 2.75, 37.53], [4.77, 1.06, 36.65], [4.04, 3.18, 35.83], [6.24, 2.75, 35.01], [4.78, 1.06, 34.16], [4.04, 3.17, 33.32], [6.24, 2.75, 32.47], [4.76, 1.06, 31.64], [4.04, 3.17, 30.79], [6.18, 2.76, 29.87], [4.72, 1.08, 29.16], [4.07, 3.45, 28.17], [1.84, 3.6, 38.97], [1.11, 5.72, 38.4], [3.31, 5.3, 37.53], [1.84, 3.6, 36.65], [1.1, 5.72, 35.83], [3.31, 5.3, 35.01], [1.84, 3.6, 34.16], [1.1, 5.72, 33.33], [3.3, 5.27, 32.51], [1.84, 3.59, 31.64], [1.1, 5.7, 30.82], [3.33, 5.28, 30.0], [1.85, 3.54, 29.15], [1.46, 5.76, 28.25], [-4.03, 8.69, 38.97], [0.37, 1.91, 38.4], [2.57, 1.48, 37.53], [-4.03, 8.69, 36.65], [0.37, 1.91, 35.83], [2.57, 1.48, 35.01], [-4.03, 8.69, 34.16], [0.37, 1.91, 33.32], [2.57, 1.48, 32.5], [-4.02, 8.69, 31.64], [0.37, 1.91, 30.79], [2.57, 1.48, 29.9], [-3.99, 8.73, 29.16], [0.12, 1.8, 28.17], [-1.1, 6.14, 38.97], [-1.83, 8.26, 38.4], [0.37, 7.84, 37.53], [-1.1, 6.14, 36.65], [-1.83, 8.26, 35.83], [0.37, 7.84, 35.01], [-1.1, 6.14, 34.16], [-1.84, 8.26, 33.32], [0.35, 7.86, 32.51], [-1.1, 6.14, 31.66], [-1.84, 8.26, 30.79], [0.35, 7.83, 30.0], [-1.0, 6.07, 29.19], [-1.61, 8.1, 28.17], [8.45, 2.33, 38.97], [-2.56, 4.45, 38.4], [-0.36, 4.03, 37.53], [8.44, 2.33, 36.65], [-2.57, 4.45, 35.83], [-0.36, 4.02, 35.01], [8.45, 2.33, 34.16], [-2.57, 4.45, 33.32], [-0.36, 4.02, 32.47], [8.44, 2.33, 31.66], [-2.57, 4.45, 30.82], [-0.34, 3.96, 29.87], [8.33, 2.28, 29.19], [7.7, 4.45, 28.42], [2.57, 7.41, 38.97], [6.98, 0.64, 38.4], [9.18, 0.21, 37.53], [2.57, 7.41, 36.65], [6.98, 0.63, 35.83], [9.18, 0.21, 35.01], [2.57, 7.41, 34.16], [6.98, 0.64, 33.33], [9.2, 0.21, 32.51], [2.57, 7.41, 31.75], [6.96, 0.65, 30.82], [9.18, 0.23, 30.0], [2.57, 7.41, 29.43], [6.83, 0.3, 28.25], [5.51, 4.87, 38.97], [4.78, 6.99, 38.4], [-3.3, 6.57, 37.53], [5.51, 4.87, 36.65], [4.77, 6.99, 35.83], [-3.3, 6.57, 35.01], [5.51, 4.87, 34.16], [4.78, 6.99, 33.33], [-3.3, 6.57, 32.47], [5.51, 4.87, 31.66], [4.79, 7.0, 30.82], [-3.26, 6.62, 29.87], [5.52, 5.0, 29.19], [4.56, 7.28, 28.25]], "relaxed_positions_A": [[-0.0, 2.96, 7.11], [4.18, 1.39, 7.45], [1.68, 0.13, 7.46], [1.84, 2.92, 7.46], [5.14, 8.9, 8.27], [2.57, 1.48, 8.84], [-1.81, 3.15, 9.77], [0.74, 1.3, 9.77], [-1.51, 8.89, 9.77], [-0.0, 2.97, 10.64], [5.14, 8.9, 11.28], [1.6, 3.03, 12.09], [-0.85, 4.32, 12.09], [-0.75, 1.55, 12.09], [2.57, 1.48, 13.04], [0.0, 2.97, 13.5], [0.97, 1.42, 14.44], [3.42, 0.13, 14.44], [3.32, 2.9, 14.44], [0.0, 0.0, 15.24], [2.57, 1.48, 15.94], [-0.75, 1.29, 16.75], [1.82, 3.16, 16.75], [1.49, 0.0, 16.75], [0.0, 2.97, 17.57], [0.0, 0.0, 18.26], [-1.6, 3.03, 19.06], [0.85, 4.32, 19.06], [0.75, 1.55, 19.06], [2.57, 1.48, 20.01], [0.0, 2.97, 20.47], [4.17, 1.42, 21.41], [1.72, 0.13, 21.41], [1.82, 2.9, 21.41], [0.02, 0.01, 22.24], [2.57, 1.48, 22.97], [8.48, 3.11, 23.63], [0.71, 1.26, 23.69], [-1.45, 8.88, 23.69], [0.01, 2.91, 24.58], [-5.08, 8.77, 25.29], [1.64, 2.91, 25.81], [-0.96, 4.12, 25.92], [-0.51, 1.44, 26.26], [2.57, 1.48, 26.83], [-2.57, 7.41, 7.11], [1.61, 5.84, 7.45], [-0.89, 4.58, 7.46], [-0.73, 7.37, 7.46], [7.71, 4.45, 8.27], [-0.0, 5.93, 8.84], [-4.38, 7.6, 9.77], [-1.83, 5.75, 9.77], [1.06, 4.44, 9.77], [-2.57, 7.42, 10.64], [7.71, 4.45, 11.28], [-0.97, 7.48, 12.09], [-3.42, 8.77, 12.09], [-3.32, 6.0, 12.09], [0.0, 5.93, 13.04], [-2.57, 7.42, 13.5], [-1.6, 5.87, 14.44], [0.85, 4.58, 14.44], [0.75, 7.35, 14.44], [-2.57, 4.45, 15.24], [0.0, 5.93, 15.94], [6.96, 5.74, 16.75], [-0.75, 7.61, 16.75], [-1.08, 4.45, 16.75], [-2.57, 7.42, 17.57], [-2.57, 4.45, 18.26], [-4.17, 7.48, 19.06], [-1.72, 8.77, 19.06], [-1.82, 6.0, 19.06], [0.0, 5.93, 20.01], [-2.57, 7.42, 20.47], [1.6, 5.87, 21.41], [-0.85, 4.58, 21.41], [-0.75, 7.35, 21.41], [7.71, 4.45, 22.14], [0.03, 5.97, 22.88], [5.88, 7.56, 23.73], [-1.8, 5.79, 23.63], [1.04, 4.48, 23.73], [-2.52, 7.45, 24.58], [-2.57, 4.45, 25.01], [-0.99, 7.74, 26.26], [-3.35, 8.86, 25.8], [-3.09, 6.01, 25.92], [-0.6, 5.87, 26.68], [5.14, 2.96, 7.11], [9.32, 1.39, 7.45], [6.82, 0.13, 7.46], [6.98, 2.92, 7.46], [-0.0, 8.9, 8.27], [7.71, 1.48, 8.84], [3.32, 3.15, 9.77], [5.88, 1.3, 9.77], [3.63, 8.89, 9.77], [5.14, 2.97, 10.64], [0.0, 8.9, 11.28], [6.74, 3.03, 12.09], [4.28, 4.32, 12.09], [4.39, 1.55, 12.09], [7.71, 1.48, 13.04], [5.14, 2.97, 13.5], [6.11, 1.42, 14.44], [8.56, 0.13, 14.44], [8.45, 2.9, 14.44], [5.14, 0.0, 15.24], [7.71, 1.48, 15.94], [4.39, 1.29, 16.75], [6.96, 3.16, 16.75], [6.63, 0.0, 16.75], [5.14, 2.97, 17.57], [5.14, 0.0, 18.26], [3.54, 3.03, 19.06], [5.99, 4.32, 19.06], [5.88, 1.55, 19.06], [7.71, 1.48, 20.01], [5.14, 2.97, 20.47], [9.31, 1.42, 21.41], [6.85, 0.13, 21.41], [6.96, 2.9, 21.41], [5.12, 0.02, 22.24], [7.72, 1.43, 22.88], [3.31, 3.2, 23.69], [5.92, 1.31, 23.73], [3.64, 8.88, 23.89], [5.08, 2.98, 24.58], [5.22, 0.11, 25.29], [6.62, 3.22, 25.92], [4.06, 4.17, 26.27], [4.27, 1.57, 25.8], [7.95, 2.03, 26.68], [2.57, 7.41, 7.11], [6.75, 5.84, 7.45], [4.25, 4.58, 7.46], [4.41, 7.37, 7.46], [2.57, 4.45, 8.27], [5.14, 5.93, 8.84], [0.76, 7.6, 9.77], [3.31, 5.75, 9.77], [6.2, 4.44, 9.77], [2.57, 7.42, 10.64], [2.57, 4.45, 11.28], [4.17, 7.48, 12.09], [1.72, 8.77, 12.09], [1.82, 6.0, 12.09], [5.14, 5.93, 13.04], [2.57, 7.42, 13.5], [3.54, 5.87, 14.44], [5.99, 4.58, 14.44], [5.88, 7.35, 14.44], [2.57, 4.45, 15.24], [5.14, 5.93, 15.94], [1.82, 5.74, 16.75], [4.39, 7.61, 16.75], [4.06, 4.45, 16.75], [2.57, 7.42, 17.57], [2.57, 4.45, 18.26], [0.97, 7.48, 19.06], [3.42, 8.77, 19.06], [3.32, 6.0, 19.06], [5.14, 5.93, 20.01], [2.57, 7.42, 20.47], [6.74, 5.87, 21.41], [4.28, 4.58, 21.41], [4.39, 7.35, 21.41], [2.57, 4.42, 22.24], [5.09, 5.94, 22.88], [0.77, 7.61, 23.89], [3.3, 5.76, 23.89], [6.16, 4.45, 23.63], [2.57, 7.42, 24.81], [2.43, 4.46, 25.29], [4.45, 7.29, 26.35], [6.87, 0.21, 26.36], [1.52, 5.84, 26.36], [5.49, 5.45, 26.68], [4.78, 1.07, 39.06], [4.04, 3.19, 38.49], [6.24, 2.76, 37.62], [4.77, 1.07, 36.74], [4.04, 3.19, 35.92], [6.24, 2.76, 35.1], [4.77, 1.07, 34.25], [4.05, 3.18, 33.38], [6.24, 2.75, 32.49], [4.76, 1.07, 31.69], [4.04, 3.17, 30.81], [6.18, 2.76, 29.91], [4.71, 1.08, 29.17], [4.08, 3.42, 28.21], [1.84, 3.61, 39.06], [1.1, 5.73, 38.49], [3.31, 5.31, 37.62], [1.84, 3.61, 36.74], [1.1, 5.73, 35.92], [3.31, 5.31, 35.1], [1.84, 3.61, 34.25], [1.09, 5.72, 33.4], [3.3, 5.27, 32.54], [1.84, 3.59, 31.7], [1.1, 5.71, 30.88], [3.32, 5.28, 30.02], [1.85, 3.53, 29.18], [1.45, 5.76, 28.3], [-4.03, 8.7, 39.06], [0.37, 1.92, 38.49], [2.57, 1.49, 37.62], [-4.03, 8.7, 36.74], [0.37, 1.92, 35.92], [2.57, 1.49, 35.1], [-4.03, 8.7, 34.25], [0.37, 1.92, 33.38], [2.58, 1.48, 32.54], [-4.02, 8.7, 31.7], [0.38, 1.91, 30.81], [2.57, 1.48, 29.92], [-3.98, 8.73, 29.17], [0.13, 1.83, 28.21], [-1.1, 6.15, 39.06], [-1.83, 8.27, 38.49], [0.37, 7.85, 37.62], [-1.1, 6.15, 36.74], [-1.83, 8.27, 35.92], [0.37, 7.85, 35.1], [-1.1, 6.15, 34.25], [-1.84, 8.26, 33.38], [0.35, 7.86, 32.54], [-1.1, 6.15, 31.71], [-1.84, 8.27, 30.81], [0.34, 7.83, 30.02], [-0.99, 6.07, 29.23], [-1.65, 8.1, 28.21], [8.45, 2.34, 39.06], [-2.56, 4.46, 38.49], [-0.36, 4.04, 37.62], [8.44, 2.34, 36.74], [-2.57, 4.46, 35.92], [-0.36, 4.04, 35.1], [8.44, 2.34, 34.25], [-2.56, 4.45, 33.39], [-0.35, 4.03, 32.49], [8.45, 2.33, 31.71], [-2.56, 4.45, 30.86], [-0.34, 3.97, 29.9], [8.33, 2.28, 29.22], [7.71, 4.45, 28.49], [2.57, 7.43, 39.06], [6.98, 0.65, 38.49], [9.18, 0.22, 37.62], [2.57, 7.43, 36.74], [6.98, 0.65, 35.92], [9.18, 0.22, 35.1], [2.57, 7.43, 34.25], [6.98, 0.65, 33.4], [9.2, 0.22, 32.54], [2.57, 7.42, 31.81], [6.96, 0.65, 30.87], [9.18, 0.24, 30.02], [2.57, 7.41, 29.48], [6.83, 0.31, 28.3], [5.51, 4.88, 39.06], [4.77, 7.0, 38.49], [-3.3, 6.58, 37.62], [5.51, 4.88, 36.74], [4.77, 7.0, 35.92], [-3.3, 6.58, 35.1], [5.51, 4.88, 34.25], [4.78, 6.99, 33.4], [-3.31, 6.57, 32.5], [5.51, 4.87, 31.71], [4.79, 7.0, 30.87], [-3.27, 6.62, 29.91], [5.52, 5.0, 29.22], [4.56, 7.27, 28.3]], "largest_force_eV_per_A": 0.079}, "run_times": ["structure search with the learned potential PET-MAD and D3 (278 atoms): 937 s on 16 vCPUs (AMD EPYC).", "r²SCAN+rVV10 potentials and edges of a bulk crystal in our DFT code (30 atoms): 8 s on 16 vCPUs (AMD EPYC).", "HSE06 band edges of a bulk crystal in our DFT code (30 atoms): 11 s on 60 vCPUs (AMD EPYC).", "r²SCAN+rVV10 relaxation of a slab in our DFT code, 5 runs (98 to 278 atoms): 84 to 1,666 s each on 16 vCPUs (Intel Xeon).", "r²SCAN+rVV10 single point of a slab in our DFT code, 2 runs (278 atoms): 340 to 657 s each on 60 vCPUs (AMD EPYC, Intel Xeon).", "r²SCAN+rVV10 single point of a slab in our DFT code, 3 runs (98 to 180 atoms): 168 to 242 s each on 16 vCPUs (Intel Xeon)."]}